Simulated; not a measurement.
{"formula": "Ta5Mn4P4", "space_group": "I4/m", "property": "magnetic ground state among collinear orders", "method": {"name": "r²SCAN", "program": "dft", "known_error": "On metals of V to Ni other than oxides and halides in our tests, it told rightly whether a magnet has a net moment or is an antiferromagnet in 82 of 96, made strong magnets' net moments 14% too large on average, and gave moments to 13 of 22 that have no magnetic order. Its competing phases and elements may have used any of our builds. Put on one zero, their energies agreed within 0.13 meV per atom in nine of ten, but about one magnetic run in fifty ended in another state."}, "notes": ["The moments are spins alone, and a site's is that within a sphere whose radius is about 0.4 of its atom's shortest bond.", "A label such as Ta2 counts that element's sites, in the structure's order.", "The values with spin–orbit coupling rest on a further run, with no atom moved and the spins started along c. All the others leave it out.", "Plain r²SCAN's moments in the antiferromagnetic metals that we tested were about right where the measured ones are large, but 1 to 2 μB too high where those are about 2 μB or less. Plain r²SCAN also gives moments, small or large, to many metals that have no magnetic order."], "caution": "Some of these results are doubtful; see the notes after them.", "values": {"magnetic_order": "antiferromagnetic", "kind_of_order_is_decided_in_this_method": true, "net_moment_μB_per_formula_unit": 0.0, "site_moments_μB": {"Ta2": [0.06, -0.06], "Mn": [2.31, -2.31, 1.8, -1.8]}, "with_spin_orbit": {"sizes_of_spin_moments_μB": {"Mn": {"from": 1.8, "to": 2.31}}}, "without_it_on_the_same_k_points": {"sizes_of_spin_moments_μB": {"Mn": {"from": 1.79, "to": 2.32}}}, "list_of_orders": [{"order": "the ground state's order (spins opposed in half of the Mn–Mn pairs at 2.55 Å, none at 3.51 Å and half at 4.83 Å)", "energy_meV_per_magnetic_atom": -88}, {"order": "spins opposed in half of the Mn–Mn pairs at 2.55 Å, none at 3.51 Å and all at 4.83 Å", "energy_meV_per_magnetic_atom": -74}, {"order": "spins opposed in half of the Mn–Mn pairs at 2.55 Å, none at 3.51 Å and none at 4.83 Å", "energy_meV_per_magnetic_atom": -72}, {"order": "spins opposed in half of the Mn–Mn pairs at 2.55 Å, all at 3.51 Å and half at 4.83 Å", "energy_meV_per_magnetic_atom": -41}, {"order": "parallel spins", "energy_meV_per_magnetic_atom": 0}, {"order": "spins opposed in all of the Mn–Mn pairs at 2.55 Å, none at 3.51 Å and none at 4.83 Å", "energy_meV_per_magnetic_atom": 32}]}, "structure": {"cell": {"a": 10.02, "c": 3.511}, "sites": [["Ta", "2a", 0, 0, 0], ["Ta", "8h", 0.301, 0.3709, 0], ["Mn", "8h", 0.1029, 0.5802, 0], ["P", "8h", 0.0575, 0.2524, 0]], "relaxed_in": "r²SCAN", "starting_structure": "a guess, made by putting other elements into another crystal's structure, and relaxing or resizing it with learned potentials"}, "ground_state": {"method": "r²SCAN", "program": "dft", "energy_above_hull_meV_per_atom": 21}, "notes_on_the_results": {"notes": ["By their coarse meshes of k-points, the list's energies can be several meV off.", "Spins are opposed in half of the Mn–Mn pairs at 2.55 Å and in all at 2.62 Å.", "This is the lowest state found from 24 collinear starts. The list's distances and energies, per Mn, are from rougher runs with fewer k-points, on one structure close to the final one. With the two compared states relaxed and with the full k-points, this state lies 41 meV per Mn below parallel spins. The list leaves out further states, from +26 up.", "In its magnetic order, a distortion strains the crystal by up to 0.5% and shifts atoms by up to 0.03 Å, which is averaged out in the structure that is given."]}}